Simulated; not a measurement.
{"material": "Fd-3m SrPd₂(110) on F-43m ZnTe(110)", "family": "metals on semiconductors and insulators", "design": {"substrate": "ZnTe", "film": "SrPd2", "fit": 1}, "method": "One abrupt interface between two stoichiometric slabs in vacuum, at 0 K, with the film strained to the substrate. Indices are on the axes of each space group's standard setting. Each crystal was relaxed beforehand in r²SCAN+rVV10 in VASP. The learned potential PET-MAD ranked its faces and endings, and with D3 chose the arrangement, and but for magnetic metals and some other magnets set the film's thinning and inner displacements and each slab's far face, which DFT holds as they are. r²SCAN+rVV10 in our DFT code (PAW, 480 eV, dipole correction) relaxed up to 6 Å on each side of the interface, and the same atoms of each slab alone, for up to three pairs of endings. The values are those of the pair with the highest work of separation less the cost of its two cuts, which is the potential's less what the bare slabs gain in DFT. Band edges are those of the unstrained bulk crystals in HSE06, plus any spin–orbit shift from r²SCAN in VASP, lined up by the atoms' potentials in each slab's middle, and followed to the interface along any field there.", "check_against_measurements": {"summary": "The barriers were compared with published measurements on 249 pairs, whatever face was measured and with a pair's two barriers related by its measured gap, and were 0.45 eV off for electrons and 0.53 for holes (root mean square), with the largest misses on wide gaps. Their differences between two substrates under one metal beat predicting none, though for electrons only narrowly without the gaps of over 5 eV, but those between two metals on one substrate didn't: they were 0.44 eV off against 0.38, though 70% of those measured at 0.2 eV or more had the right sign. The works were compared with those of 62 pairs, mostly from liquid drops on ceramics or glass and then raised by 28% (the median by which the solid metals' calculated surface energies exceed their liquids' measured surface tensions), and were 0.76 J/m² too high on average, most of all on nitrides, SiC and diamond, and their differences were worse than predicting none (1.04 against 0.54 J/m²). The dipole is unchecked. Where two metals' barriers were calculated to differ by 0.65 eV or more, the measured difference was typically a third of that, so a ranking of metals is the calculation's, and may not hold in real contacts. The 25 electron barriers that were calculated at 0.6 eV or less, with 1.5 eV or more for holes, were 0.5 eV too low on average. About a fifth of the library was added after this comparison: most of its magnets, ordered alloys and semimetals, every crystal of over 24 atoms, and those with Pr, Nd or a noble gas. Eleven electron barriers with those metals, seven of them Cr's, were then 0.77 eV off, or 0.43 without Cr on BN, which was 2.2 eV too low. Three more were stopped unfinished.", "properties": {"electron barrier": {"bar": "missed, with an error in a change of substrate of 0.63 eV, against a bar of 0.40 and 1.31 for predicting no change", "least_change_taken_as_resolved": "0.65 eV"}, "hole barrier": {"bar": "missed, with an error in a change of substrate of 0.80 eV, against a bar of 0.40 and 1.71 for predicting no change", "least_change_taken_as_resolved": "0.8 eV"}}, "failed": {"a barrier's change between two metals on one substrate": "an error of 0.44 eV, against a bar of 0.40 and 0.38 for predicting no change", "work of separation": "an error in a change of 1.04 J/m², against a bar of 0.45 and 0.54 for predicting no change"}}, "known_limit": "Against measurements of liquid metals on crystals with a gap, this method's works of separation did worse than predicting no change. They are those of ideal, clean faces, and can be many times the measured ones, above all on diamond, SiC and nitrides. Our DFT code often warns that a k-mesh, which is shifted off Γ, lacks the crystal's symmetry. For 107 bulk crystals with that warning, the HSE06 gaps were within 0.1 eV of VASP's. Its effect on the slabs is untested.", "warnings": ["Nothing tests how far the two crystals would react in time, or whether this interface could be grown. Other faces, endings or oxygen contents can give very different values."], "caution": "Some of these results are doubtful; see the notes after them.", "substrate": {"formula": "ZnTe", "space_group": "F-43m", "lattice_lengths_A": [6.085, 6.085, 6.085], "face": "(110)", "cells_in_the_ending": 1, "outer_planes_before_relaxing": "ZnTe, ZnTe at 2.2 Å", "on_the_relaxed_bare_face": "each element's outermost atom lies at a depth of 0.0 Å for Te and 0.7 Å for Zn", "hse06_gap_eV": 2.03, "r2scan_rvv10_gap_without_spin_orbit_coupling_eV": 1.83, "spin_orbit_coupling_included": true, "bare_ionisation_energy_eV": 5.37, "bare_electron_affinity_eV": 3.34}, "film": {"formula": "SrPd2", "space_group": "Fd-3m", "lattice_lengths_A": [7.834, 7.834, 7.834], "face": "(110)", "cells_in_the_ending": 1, "outer_planes_before_relaxing": "Pd₂, Sr₂Pd₂ at 1.4 Å, Pd₂ at 2.8 Å", "on_the_relaxed_bare_face": "each element's outermost atom lies at a depth of 0.0 Å for Pd and 1.0 Å for Sr", "note": "The lattice lengths are the unstrained crystal's, and the bare levels the strained film's.", "bare_work_function_eV": 3.9}, "fit": "2 cells of SrPd₂(110) on 3 of ZnTe(110), with [001] along [1-1-2], in 78.6 Å² and 114 atoms; the film is strained by −4.9% and −4.9% in the plane and +5.8% along its normal", "values": {"electron_barrier_eV": 1.28, "hole_barrier_eV": 0.75, "work_of_separation_J_per_m2": 1.4, "shortest_distance_across_A": 2.57, "interface_dipole_eV": -0.72}, "standard_errors": {"work_of_separation_J_per_m2": 0.04, "electron_barrier_eV": 0.1, "hole_barrier_eV": 0.1, "interface_dipole_eV": 0.14, "shortest_distance_across_A": 0.06}, "definitions": {"electron_barrier_eV": "The substrate's conduction edge less the Fermi level.", "hole_barrier_eV": "The Fermi level less the substrate's valence edge.", "work_of_separation_J_per_m2": "The energy to part the interface into two relaxed slabs, with the film still strained.", "shortest_distance_across_A": "The shortest distance between an atom of the substrate and one of the film.", "interface_dipole_eV": "How far joining raises the film's levels against the substrate's, from where a common vacuum level puts them.", "standard_errors": "Rough allowances for tied endings, a field in a slab, charge in r²SCAN's bands or a semimetal's gap on the k-mesh. They aren't statistical, and leave out the method's own error."}, "search": ["the learned potential PET-MAD, with D3's dispersion, relaxed 32 placings of 3 pairs of endings, and has a work of separation of 1.48 J/m² for this one", "ZnTe ends, before relaxing and in one cell of its face, in ZnTe, ZnTe at 2.2 Å", "SrPd₂ ends, before relaxing and in one cell of its face, in Pd₂, Sr₂Pd₂ at 1.4 Å, Pd₂ at 2.8 Å"], "other_endings": ["in the same DFT with SrPd₂ ending in Pd, Sr₂Pd₂ at 1.4 Å, Pd₂ at 2.8 Å (the cut goes through a plane of Pd₂, and leaves it partly filled, with Pd), which ranks 0.01 J/m² behind: electron barrier 1.07 eV, hole barrier 0.96 eV, dipole −0.99 eV and work of separation 1.32 J/m², with a bare work function of 3.41 eV for SrPd₂ and Pd–Zn nearest across (its joined cell's furthest atom, of Sr, moved 2.36 Å; less sure, for a rearranged joined cell and the start of a reaction or of mixing)", "in the same DFT with SrPd₂ ending in Sr₂Pd₂, Pd₂ at 1.4 Å, Sr₂Pd₂ at 2.8 Å, which ranks 0.08 J/m² behind: electron barrier 0.76 eV, hole barrier 1.27 eV, dipole −1.29 eV and work of separation 1.32 J/m², with a bare work function of 2.81 eV for SrPd₂ and Pd–Zn nearest across (its joined cell's furthest atom, of Sr, moved 3.77 Å; less sure, for a rearranged joined cell and the start of a reaction or of mixing)", "another pair of endings ties with the first, in this ranking or in the potential's alone, so its values could have come first"], "bonding": "shortest distance across 2.57 Å (Pd–Te, the film's atom first); contacts within 1.17 times their covalent radii and 0.7 Å of both atoms' shortest: Pd–Te 8.9 per nm² at 2.57–2.93 Å, Pd–Zn 14.0 per nm² at 2.57–2.85 Å, Sr–Te 3.8 per nm² at 3.12–3.30 Å, Sr–Zn 1.3 per nm² at 3.15 Å", "structure": {"cell_A": [[4.303, 6.085, 0.0], [-8.606, 6.085, 0.0], [0.0, 0.0, 46.08]], "symbols": "Zn Te Zn Te Zn Te Zn Te Zn Te Zn Te Zn Te Zn Te Zn Te Zn Te Zn Te Zn Te Zn Te Zn Te Zn Te Zn Te Zn Te Zn Te Zn Te Zn Te Zn Te Zn Te Zn Te Zn Te Zn Te Zn Te Zn Te Sr Sr Pd Pd Pd Pd Sr Sr Pd Pd Pd Pd Sr Sr Pd Pd Pd Pd Sr Sr Pd Pd Pd Pd Sr Sr Pd Pd Pd Pd Sr Sr Pd Pd Pd Pd Sr Sr Pd Pd Pd Pd Sr Sr Pd Pd Pd Pd Sr Sr Pd Pd Pd Pd Sr Sr Pd Pd Pd Pd", "substrate_atoms": 54, "positions_from_the_learned_potential_A": [[-4.31, 5.62, 7.64], [-2.15, 10.49, 6.91], [-2.15, 9.14, 9.17], [-4.31, 7.61, 9.28], [-4.3, 12.16, 11.42], [-2.15, 10.63, 11.38], [-2.15, 9.13, 13.55], [-4.3, 7.61, 13.55], [-4.3, 6.09, 15.7], [-2.15, 10.65, 15.7], [-2.15, 9.13, 17.85], [-4.3, 7.61, 17.85], [-4.37, 6.0, 19.95], [-2.22, 10.58, 20.04], [-2.35, 8.83, 21.97], [-4.51, 7.38, 22.17], [-4.66, 6.92, 25.06], [-2.69, 9.12, 24.62], [-4.31, 11.7, 7.64], [2.15, 4.4, 6.91], [2.15, 3.06, 9.17], [-0.0, 1.53, 9.28], [0.0, 6.07, 11.42], [2.15, 4.55, 11.38], [-6.45, 9.13, 13.55], [-0.0, 1.52, 13.55], [0.0, 0.0, 15.7], [2.15, 4.56, 15.7], [2.15, 3.04, 17.85], [-0.0, 1.52, 17.85], [0.07, 0.11, 20.07], [2.23, 4.66, 19.96], [-6.35, 9.27, 22.09], [0.17, 1.61, 22.27], [-7.49, 7.38, 25.01], [2.36, 5.23, 24.24], [-0.01, 5.62, 7.64], [-2.15, 4.4, 6.91], [-2.15, 3.06, 9.17], [-0.0, 7.61, 9.28], [-4.3, 6.07, 11.42], [-2.15, 4.55, 11.38], [-2.15, 3.04, 13.55], [0.0, 7.61, 13.55], [-0.0, 6.09, 15.7], [-2.15, 4.56, 15.7], [-2.15, 3.04, 17.85], [-0.0, 7.61, 17.85], [0.01, 6.04, 19.93], [-2.16, 4.57, 19.99], [-2.06, 2.97, 22.06], [-0.0, 7.64, 21.99], [-0.13, 6.02, 23.99], [-2.02, 4.2, 24.43], [-0.03, 8.86, 39.17], [-3.58, 8.41, 39.16], [-6.11, 7.11, 38.72], [-3.96, 5.59, 38.72], [-6.19, 4.71, 37.56], [-6.03, 9.51, 37.56], [-4.46, 7.16, 36.0], [-7.76, 7.06, 36.0], [-1.8, 8.63, 36.02], [-3.96, 10.15, 36.03], [-1.79, 6.37, 34.53], [-6.12, 4.81, 34.53], [-4.47, 11.71, 33.11], [-3.44, 8.6, 33.1], [-6.11, 7.11, 33.1], [-3.96, 5.59, 33.1], [-6.11, 4.83, 31.64], [-1.81, 6.35, 31.64], [-4.49, 7.07, 30.28], [-3.46, 3.94, 30.0], [-1.8, 8.62, 30.25], [-3.96, 10.16, 30.24], [-1.76, 6.34, 28.76], [-6.09, 4.84, 28.8], [0.04, 8.88, 26.44], [-3.35, 8.6, 27.61], [-6.05, 7.18, 27.41], [-3.94, 5.65, 27.35], [-6.22, 5.1, 25.88], [-2.0, 6.62, 25.68], [-4.33, 11.9, 39.17], [0.72, 5.37, 39.16], [-1.81, 4.07, 38.72], [0.35, 2.55, 38.72], [-1.88, 1.67, 37.56], [-1.72, 6.47, 37.56], [-0.16, 4.11, 36.0], [-3.45, 4.02, 36.0], [2.5, 5.59, 36.02], [0.35, 7.11, 36.03], [-6.09, 9.41, 34.53], [-1.82, 1.77, 34.53], [-0.17, 8.66, 33.11], [0.86, 5.56, 33.1], [-1.8, 4.07, 33.1], [0.35, 2.54, 33.1], [-1.81, 1.79, 31.64], [-6.11, 9.39, 31.64], [-0.2, 4.11, 30.16], [-7.78, 7.1, 30.14], [2.5, 5.61, 30.19], [0.36, 7.1, 30.17], [-6.14, 9.44, 28.8], [-1.84, 1.75, 28.63], [-4.5, 11.66, 27.21], [0.75, 5.49, 27.1], [-1.77, 4.09, 27.2], [0.37, 2.5, 27.27], [-1.54, 1.59, 25.56], [-5.96, 9.26, 25.83]], "relaxed_positions_A": [[-4.31, 5.62, 7.64], [-2.15, 10.49, 6.91], [-2.15, 9.14, 9.17], [-4.31, 7.61, 9.28], [-4.3, 12.16, 11.42], [-2.15, 10.63, 11.38], [-2.15, 9.13, 13.55], [-4.3, 7.61, 13.55], [-4.3, 6.09, 15.7], [-2.15, 10.65, 15.7], [-2.15, 9.13, 17.85], [-4.3, 7.61, 17.85], [-4.39, 6.0, 19.95], [-2.23, 10.57, 20.04], [-2.35, 8.8, 21.97], [-4.51, 7.36, 22.17], [-4.73, 7.04, 25.06], [-2.63, 9.08, 24.64], [-4.31, 11.7, 7.64], [2.15, 4.4, 6.91], [2.15, 3.06, 9.17], [-0.0, 1.53, 9.28], [0.0, 6.07, 11.42], [2.15, 4.55, 11.38], [-6.45, 9.13, 13.55], [0.0, 1.52, 13.55], [0.0, 0.0, 15.7], [2.15, 4.56, 15.7], [2.15, 3.04, 17.85], [0.0, 1.52, 17.85], [0.08, 0.11, 20.08], [2.22, 4.65, 19.95], [-6.37, 9.22, 22.04], [0.16, 1.58, 22.29], [-7.46, 7.42, 25.02], [2.31, 5.28, 24.26], [-0.01, 5.62, 7.64], [-2.15, 4.4, 6.91], [-2.15, 3.06, 9.17], [-0.0, 7.61, 9.28], [-4.3, 6.07, 11.42], [-2.15, 4.55, 11.38], [-2.15, 3.04, 13.55], [0.0, 7.61, 13.55], [0.0, 6.09, 15.7], [-2.15, 4.56, 15.7], [-2.15, 3.04, 17.85], [0.0, 7.61, 17.85], [-0.0, 6.02, 19.93], [-2.17, 4.55, 19.99], [-2.05, 2.94, 22.06], [-0.01, 7.61, 21.99], [-0.22, 5.97, 24.0], [-2.2, 4.22, 24.38], [-0.01, 8.89, 39.22], [-3.56, 8.43, 39.2], [-6.09, 7.14, 38.77], [-3.94, 5.61, 38.77], [-6.17, 4.74, 37.61], [-6.01, 9.54, 37.61], [-4.44, 7.18, 36.04], [-7.74, 7.09, 36.05], [-1.78, 8.66, 36.07], [-3.94, 10.18, 36.07], [-1.77, 6.4, 34.58], [-6.1, 4.84, 34.58], [-4.45, 11.73, 33.15], [-3.42, 8.62, 33.15], [-6.09, 7.14, 33.15], [-3.94, 5.61, 33.15], [-6.09, 4.85, 31.69], [-1.79, 6.38, 31.69], [-4.47, 7.1, 30.31], [-3.44, 3.98, 30.03], [-1.79, 8.65, 30.29], [-3.94, 10.19, 30.3], [-1.73, 6.36, 28.79], [-6.08, 4.87, 28.84], [0.07, 8.87, 26.54], [-3.34, 8.62, 27.64], [-6.03, 7.2, 27.4], [-3.92, 5.65, 27.41], [-6.16, 5.08, 25.92], [-1.99, 6.62, 25.76], [-4.31, 11.93, 39.22], [0.74, 5.39, 39.2], [-1.79, 4.09, 38.77], [0.37, 2.57, 38.77], [-1.86, 1.7, 37.61], [-1.7, 6.49, 37.61], [-0.14, 4.14, 36.04], [-3.43, 4.05, 36.05], [2.52, 5.62, 36.07], [0.37, 7.14, 36.07], [-6.07, 9.44, 34.58], [-1.8, 1.79, 34.58], [-0.15, 8.69, 33.15], [0.88, 5.58, 33.15], [-1.78, 4.09, 33.15], [0.37, 2.57, 33.15], [-1.79, 1.81, 31.69], [-6.09, 9.42, 31.69], [-0.17, 4.13, 30.2], [-7.76, 7.12, 30.2], [2.51, 5.64, 30.23], [0.37, 7.14, 30.22], [-6.1, 9.44, 28.86], [-1.83, 1.79, 28.66], [-4.46, 11.69, 27.23], [0.79, 5.54, 27.17], [-1.72, 4.13, 27.12], [0.39, 2.53, 27.34], [-1.48, 1.64, 25.56], [-6.01, 9.34, 25.9]], "largest_force_eV_per_A": 0.02}, "notes_on_the_results": {"warnings": ["The joined cell has rearranged, moving an atom of Zn in ZnTe by 1.9 Å, and another search could end elsewhere.", "The crystals have begun to react or mix, and the values include that. These atoms have lost at least half of their shortest bonds to their own crystal, and are bonded to the other: 1 Zn of ZnTe (from Te to Pd)."]}, "run_times": ["structure search with the learned potential PET-MAD and D3 (114 atoms): 254 s on 16 vCPUs (AMD EPYC).", "r²SCAN+rVV10 potentials and edges of a bulk crystal in our DFT code (2 atoms): 4 s on 16 vCPUs (AMD EPYC).", "HSE06 band edges of a bulk crystal in our DFT code (2 atoms): 26 s on 16 vCPUs (Intel Xeon).", "r²SCAN+rVV10 relaxation of a slab in our DFT code, 7 runs (54 to 114 atoms): 60 to 394 s each on 16 vCPUs (Intel Xeon).", "r²SCAN+rVV10 single point of a slab in our DFT code, 7 runs (54 to 114 atoms): 71 to 853 s each on 16 vCPUs (AMD EPYC, Intel Xeon)."]}